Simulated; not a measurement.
{"series": "Thermal ALD from Ru(CH2CHCHCH2)(PhEt) and O3 and then H2", "what_changes": "the film or its face", "about": "These values are gathered from the members' own records, and the series may have further members that aren't given here. A pair of members is compared in the methods that have both. The methods disagree on it if two put it in opposite orders, each by more than any stated margin, and it's otherwise too close to tell if one is within that margin. Signs are counted likewise. A percentage is null where the mean size is within the margin. Agreement between methods doesn't show that they're right.", "quantities": [{"quantity": "the lowest temperature at which the film grows, limited or not, in K", "methods_and_checks": ["Our own mean-field simulations of thermal ALD on one face of the film, every 25 °C from 50 to 650 °C, with rate constants from plane-wave DFT: rev-vdW-DF2's structures and vibrations, and each functional's single points. Doses are 10 Pa of the precursor for 2 s and 100 Pa of each co-reactant for 10 s. optB88-vdW is close kin to rev-vdW-DF2, and RPBE has no dispersion, which can give a molecule a false barrier to landing. The model has only the film's own surface and buries free carbon only where a quantity says so, so it can miss the decomposition that ends a real window. It assumes that by-products never return, so that an uphill cycle can run, that a dose of Si or B limits itself, and that just one layer of a compound film can react in a cycle, and mixes freely. It also assumes that H and a co-reactant's own species don't crowd the precursor's, though in DFT's layers they do. Many windows rest on that, so a note gives rev-vdW-DF2's value with shared crowding where it differs. Each cycle has its own list of steps, whose choice can change a carbon-bearing precursor's growth hundreds of times, and decide whether there is any. A full layer can jam, since a step's products need their whole size in it, which can give a false lack of growth. Growth can be very sensitive to those sizes: making one residue 7% smaller cut one cycle's a hundredfold, and giving fragments that differ only in H their own sizes, in place of one, moved some onsets by over 200 K, in several functionals alike. Growth counts as the film's where it's near its composition, the precursor doesn't go on depositing with its residues, and no one foreign solid stays favoured, with over one atom a nm² of its foreign elements on the face, through all the doses (in unlimited growth, the precursor's) of the last cycle, or of most of the last ones where they swing. One usually is after some dose, so a real film may be impure. Growth doesn't count as self-limited where a longer dose of the precursor, or of a co-reactant with Al or Zn, was found to raise the deposit steeply, to several layers. All four functionals put every checked deposition from a halide, a carbonyl or RuO4 too far uphill, by about half of its enthalpy's mean size, so a lack of growth, or etching, may be false even where they agree. This model missed our pass mark against published processes (70% of each outcome right, and temperatures within 50 K, better than guessing their median and 75% in order). So did an earlier version, whose cases guided its changes. It ran at its own doses, on flat faces, and is fitted to no case, but wasn't built blind to any. Growth counted, self-limited or not, at any temperature that the paper tried, unless one foreign solid stayed favoured. The figures are rev-vdW-DF2's. Its new cases are too few for a pass. Of 6 processes that grew the metal, it grew it in 3, but all of those are just old cases with one more dose. In 6 that grew an oxide or a nitride, it grew no metal, but nothing else either. For 7 precursors, its temperatures of decomposition were a mean 219 K from the published ones (42% of the absolute temperature; +162 K with its sign), or 120 K (23%; +40 K) if their carbon can become graphite, against 85 K for guessing their median. Many of the published ones are only upper bounds, and one is disputed. On the old cases, which are no test of the changes, it grew the metal in 19 of the 24 that did (RPBE in 4, and rev-vdW-DF2 in 2 if every adsorbate crowds every other), and wrongly in 3 of the 11 that didn't. It was off by 78 K (16%; +58 K) in 18 lowest reported temperatures of growth, against 47 K for guessing, and by 267 K (50%; +255 K) in 8 of decomposition, or 126 K (24%; +37 K) with graphite, against 86 K. Temperatures outside 50 to 650 °C count as those ends, and without graphite 9 of the 15 precursors didn't decompose below 650 °C. Most of the processes that grew the metal burn the ligands of Ru, Rh or Ir, and none confirms the model's growth from a chloride, or of a silicide or an aluminide. The model also missed our pass mark on published processes for Co, Cu, Ni, Pt, W and four nitrides, with no silicide or aluminide among them. They were listed beforehand, but the model was then changed after runs on closely related cycles, and a few weren't calculated. In rev-vdW-DF2 it grew the metal in 13 of 15 that did (7 if every adsorbate crowds every other, and 4 in RPBE), though two of those were only a Cu precursor's own decomposition. The count stayed at 13 until more of nitrogen's steps were added, which made it 14, but that came after these results had been seen, so the gain is no test. It grew the metal in just 2 of 12 more that had been set aside as poorer tests. It grew a conducting nitride in 2 of 10 that did, and only from 450 °C. Of 28 that gave an oxide, another nitride or nothing, it wrongly grew the conductor in 11 (4 with that crowding), and nothing in 14. With O₂ or O₃ as the only co-reactant, all 12 processes of Co, Cu, Ni and W really gave oxides, but it gave the metal in 7. It was off by a mean 122 K (23% of the absolute temperature; +89 K with its sign) in 11 lowest reported temperatures of growth, most of all on the nitrides, against 79 K for guessing their median. In 11 temperatures of decomposition, many only bounds and none on Cu or Ni, it was off by 264 K (51%; +264 K), or 135 K (26%; +84 K) with graphite, against 66 K. Those figures count as 650 °C the 2 that didn't grow below that, and the 7 that didn't decompose (1 with graphite)."], "members": [{"member": "Ru(0001)", "note": "With shared crowding, none. At 300 °C rev-vdW-DF2 favours solid C after Ru(CH2CHCHCH2)(PhEt), by 1.11 eV an atom; and RuO2 after O3, by 0.80 eV an atom. The model keeps such atoms on top, for another dose to remove, so a real film may be less pure, or that solid. As the precursor lands, a ligand already lets go of much of its hold on the metal, so its binding includes that, and its first barriers aren't those of the whole molecule. Whether a search finds such a form is partly chance, and can make similar precursors' binding differ by over 2 eV. The precursor's carbon has no sink in the model's main runs, so any that stays shuts the face, and limits the growth by assumption. A lack of deposition by the precursor alone, or a window's upper end, is therefore no sign that it's stable. In the other limit, if its carbon can also become graphite with no barrier, which may be too easy, the precursor alone first goes on depositing at 200 °C in rev-vdW-DF2. Only bare C atoms and chains become graphite, so any other fragments can jam the face, and delay that by over 100 K. Up to 400 °C the film is etched as RuO4 in only some functionals (375 to 400 °C in RPBE), so that may be their error.", "rev-vdW-DF2": 448.0, "r²SCAN+rVV10": 473.0, "optB88-vdW": 448.0, "RPBE": 473.0}, {"member": "Ru(10-11)", "note": "Perhaps lower in r²SCAN+rVV10 and optB88-vdW. With shared crowding, 523 K. At 275 °C rev-vdW-DF2 favours solid C after Ru(CH2CHCHCH2)(PhEt), by 0.58 eV an atom; and RuO2 after O3, by 0.73 eV an atom. The model keeps such atoms on top, for another dose to remove, so a real film may be less pure, or that solid. As the precursor lands, a ligand already lets go of much of its hold on the metal, so its binding includes that, and its first barriers aren't those of the whole molecule. Whether a search finds such a form is partly chance, and can make similar precursors' binding differ by over 2 eV. The precursor's carbon has no sink in the model's main runs, so any that stays shuts the face, and limits the growth by assumption. A lack of deposition by the precursor alone, or a window's upper end, is therefore no sign that it's stable. In the other limit, if its carbon can also become graphite with no barrier, which may be too easy, the precursor alone first goes on depositing at 400 °C in rev-vdW-DF2. Only bare C atoms and chains become graphite, so any other fragments can jam the face, and delay that by over 100 K. RuO3 leaves as fast as its vapour pressure in the model allows at 650 °C in r²SCAN+rVV10. That rate is an upper bound, and the pressure can be several powers of ten off, so any etching, onset or end of growth there is unsure. At 50 to 75 °C in rev-vdW-DF2; 75 and 125 to 175 °C in RPBE the cycles don't settle, but swing, and their mean is given. Such swings need the model's uniform layer, and may not be real. Near or below the simulated amounts of O*, DFT's layers rebuild the face or react, so their saturation is unsure, and a real face may go on reacting.", "rev-vdW-DF2": 398.0, "r²SCAN+rVV10": 323.0, "optB88-vdW": 323.0, "RPBE": 348.0}, {"member": "Ru(10-15)", "note": "Perhaps lower in optB88-vdW. With shared crowding, 523 K. The cycles already deposit from 373 K in RPBE (solid C), and only the favouring of that solid keeps this from counting. How much of it would form wasn't calculated. At 275 °C rev-vdW-DF2 favours solid C after Ru(CH2CHCHCH2)(PhEt), by 0.83 eV an atom; and RuO2 after O3, by 0.70 eV an atom. The model keeps such atoms on top, for another dose to remove, so a real film may be less pure, or that solid. At 175 °C in RPBE the deposit rises in step with the precursor's dose, though the precursor alone deposits almost nothing. That run has only the shared steps, and may crowd the precursor's own O, N or Si differently, so either result may be false. In the model all sites are alike, and each fragment and top has the best place that was found, so on this face every site can act as the step's edge, and the terraces have no paths of their own. As the precursor lands, a ligand already lets go of much of its hold on the metal, so its binding includes that, and its first barriers aren't those of the whole molecule. Whether a search finds such a form is partly chance, and can make similar precursors' binding differ by over 2 eV. The precursor's carbon has no sink in the model's main runs, so any that stays shuts the face, and limits the growth by assumption. A lack of deposition by the precursor alone, or a window's upper end, is therefore no sign that it's stable. In the other limit, if its carbon can also become graphite with no barrier, which may be too easy, the precursor alone first goes on depositing at 625 °C in rev-vdW-DF2. Only bare C atoms and chains become graphite, so any other fragments can jam the face, and delay that by over 100 K. RuO2 or RuO3 leaves as fast as its vapour pressure in the model allows at 550 to 650 °C in rev-vdW-DF2; 600 to 650 °C in r²SCAN+rVV10; 525 to 650 °C in optB88-vdW; 400 to 600 °C in RPBE. That rate is an upper bound, and the pressure can be several powers of ten off, so any etching, onset or end of growth there is unsure. Growth counts as self-limited at 100 to 175 °C in optB88-vdW, but may not be saturated, since at up to 100 K less the deposit rises steeply with a longer dose. Up to 400 °C the film is etched as RuO4 in only some functionals (300 to 400 °C in RPBE), so that may be their error.", "rev-vdW-DF2": 423.0, "r²SCAN+rVV10": 448.0, "optB88-vdW": 323.0, "RPBE": 448.0}], "agreement": {"margin": 25.0, "all methods but RPBE": {"on_each_member's_sign": {"agree": 3, "disagree": 0}, "on_each_pair's_order": {"agree": 1, "disagree": 0, "too_close_to_tell": 2}}, "all methods": {"on_each_member's_sign": {"agree": 3, "disagree": 0}, "on_each_pair's_order": {"agree": 1, "disagree": 0, "too_close_to_tell": 2}}, "r²SCAN+rVV10 against rev-vdW-DF2": {"on_each_member's_sign": {"agree": 3, "disagree": 0}, "on_each_pair's_order": {"agree": 1, "disagree": 0, "too_close_to_tell": 2}, "mean_difference": -8.33, "mean_absolute_difference_as_percent_of_the_mean_size": 9.9, "mean_absolute_difference_in_changes_between_members_as_percent_of_their_mean_size": 200.0}, "optB88-vdW against rev-vdW-DF2": {"on_each_member's_sign": {"agree": 3, "disagree": 0}, "on_each_pair's_order": {"agree": 1, "disagree": 0, "too_close_to_tell": 2}, "mean_difference": -58.3, "mean_absolute_difference_as_percent_of_the_mean_size": 13.8, "mean_absolute_difference_in_changes_between_members_as_percent_of_their_mean_size": 200.0}, "RPBE against rev-vdW-DF2": {"on_each_member's_sign": {"agree": 3, "disagree": 0}, "on_each_pair's_order": {"agree": 1, "disagree": 0, "too_close_to_tell": 2}, "mean_difference": 0.0, "mean_absolute_difference_as_percent_of_the_mean_size": 7.9, "mean_absolute_difference_in_changes_between_members_as_percent_of_their_mean_size": 150.0}}}, {"quantity": "the lowest temperature at which one dose of the precursor by itself leaves a C atom a nm² in broken ligands, in K", "methods_and_checks": ["Our own mean-field simulations of thermal ALD on one face of the film, every 25 °C from 50 to 650 °C, with rate constants from plane-wave DFT: rev-vdW-DF2's structures and vibrations, and each functional's single points. Doses are 10 Pa of the precursor for 2 s and 100 Pa of each co-reactant for 10 s. optB88-vdW is close kin to rev-vdW-DF2, and RPBE has no dispersion, which can give a molecule a false barrier to landing. The model has only the film's own surface and buries free carbon only where a quantity says so, so it can miss the decomposition that ends a real window. It assumes that by-products never return, so that an uphill cycle can run, that a dose of Si or B limits itself, and that just one layer of a compound film can react in a cycle, and mixes freely. It also assumes that H and a co-reactant's own species don't crowd the precursor's, though in DFT's layers they do. Many windows rest on that, so a note gives rev-vdW-DF2's value with shared crowding where it differs. Each cycle has its own list of steps, whose choice can change a carbon-bearing precursor's growth hundreds of times, and decide whether there is any. A full layer can jam, since a step's products need their whole size in it, which can give a false lack of growth. Growth can be very sensitive to those sizes: making one residue 7% smaller cut one cycle's a hundredfold, and giving fragments that differ only in H their own sizes, in place of one, moved some onsets by over 200 K, in several functionals alike. Growth counts as the film's where it's near its composition, the precursor doesn't go on depositing with its residues, and no one foreign solid stays favoured, with over one atom a nm² of its foreign elements on the face, through all the doses (in unlimited growth, the precursor's) of the last cycle, or of most of the last ones where they swing. One usually is after some dose, so a real film may be impure. Growth doesn't count as self-limited where a longer dose of the precursor, or of a co-reactant with Al or Zn, was found to raise the deposit steeply, to several layers. All four functionals put every checked deposition from a halide, a carbonyl or RuO4 too far uphill, by about half of its enthalpy's mean size, so a lack of growth, or etching, may be false even where they agree. This model missed our pass mark against published processes (70% of each outcome right, and temperatures within 50 K, better than guessing their median and 75% in order). So did an earlier version, whose cases guided its changes. It ran at its own doses, on flat faces, and is fitted to no case, but wasn't built blind to any. Growth counted, self-limited or not, at any temperature that the paper tried, unless one foreign solid stayed favoured. The figures are rev-vdW-DF2's. Its new cases are too few for a pass. Of 6 processes that grew the metal, it grew it in 3, but all of those are just old cases with one more dose. In 6 that grew an oxide or a nitride, it grew no metal, but nothing else either. For 7 precursors, its temperatures of decomposition were a mean 219 K from the published ones (42% of the absolute temperature; +162 K with its sign), or 120 K (23%; +40 K) if their carbon can become graphite, against 85 K for guessing their median. Many of the published ones are only upper bounds, and one is disputed. On the old cases, which are no test of the changes, it grew the metal in 19 of the 24 that did (RPBE in 4, and rev-vdW-DF2 in 2 if every adsorbate crowds every other), and wrongly in 3 of the 11 that didn't. It was off by 78 K (16%; +58 K) in 18 lowest reported temperatures of growth, against 47 K for guessing, and by 267 K (50%; +255 K) in 8 of decomposition, or 126 K (24%; +37 K) with graphite, against 86 K. Temperatures outside 50 to 650 °C count as those ends, and without graphite 9 of the 15 precursors didn't decompose below 650 °C. Most of the processes that grew the metal burn the ligands of Ru, Rh or Ir, and none confirms the model's growth from a chloride, or of a silicide or an aluminide. The model also missed our pass mark on published processes for Co, Cu, Ni, Pt, W and four nitrides, with no silicide or aluminide among them. They were listed beforehand, but the model was then changed after runs on closely related cycles, and a few weren't calculated. In rev-vdW-DF2 it grew the metal in 13 of 15 that did (7 if every adsorbate crowds every other, and 4 in RPBE), though two of those were only a Cu precursor's own decomposition. The count stayed at 13 until more of nitrogen's steps were added, which made it 14, but that came after these results had been seen, so the gain is no test. It grew the metal in just 2 of 12 more that had been set aside as poorer tests. It grew a conducting nitride in 2 of 10 that did, and only from 450 °C. Of 28 that gave an oxide, another nitride or nothing, it wrongly grew the conductor in 11 (4 with that crowding), and nothing in 14. With O₂ or O₃ as the only co-reactant, all 12 processes of Co, Cu, Ni and W really gave oxides, but it gave the metal in 7. It was off by a mean 122 K (23% of the absolute temperature; +89 K with its sign) in 11 lowest reported temperatures of growth, most of all on the nitrides, against 79 K for guessing their median. In 11 temperatures of decomposition, many only bounds and none on Cu or Ni, it was off by 264 K (51%; +264 K), or 135 K (26%; +84 K) with graphite, against 66 K. Those figures count as 650 °C the 2 that didn't grow below that, and the 7 that didn't decompose (1 with graphite)."], "members": [{"member": "Ru(0001)", "note": "Perhaps lower in rev-vdW-DF2, r²SCAN+rVV10, optB88-vdW and RPBE. As the precursor lands, a ligand already lets go of much of its hold on the metal, so its binding includes that, and its first barriers aren't those of the whole molecule. Whether a search finds such a form is partly chance, and can make similar precursors' binding differ by over 2 eV. The precursor's carbon has no sink in the model's main runs, so any that stays shuts the face, and limits the growth by assumption. A lack of deposition by the precursor alone, or a window's upper end, is therefore no sign that it's stable. In the other limit, if its carbon can also become graphite with no barrier, which may be too easy, the precursor alone first goes on depositing at 200 °C in rev-vdW-DF2. Only bare C atoms and chains become graphite, so any other fragments can jam the face, and delay that by over 100 K.", "rev-vdW-DF2": 323.0, "r²SCAN+rVV10": 323.0, "optB88-vdW": 323.0, "RPBE": 323.0}, {"member": "Ru(10-11)", "note": "Perhaps lower in rev-vdW-DF2, r²SCAN+rVV10, optB88-vdW and RPBE. As the precursor lands, a ligand already lets go of much of its hold on the metal, so its binding includes that, and its first barriers aren't those of the whole molecule. Whether a search finds such a form is partly chance, and can make similar precursors' binding differ by over 2 eV. The precursor's carbon has no sink in the model's main runs, so any that stays shuts the face, and limits the growth by assumption. A lack of deposition by the precursor alone, or a window's upper end, is therefore no sign that it's stable. In the other limit, if its carbon can also become graphite with no barrier, which may be too easy, the precursor alone first goes on depositing at 400 °C in rev-vdW-DF2. Only bare C atoms and chains become graphite, so any other fragments can jam the face, and delay that by over 100 K.", "rev-vdW-DF2": 323.0, "r²SCAN+rVV10": 323.0, "optB88-vdW": 323.0, "RPBE": 323.0}, {"member": "Ru(10-15)", "note": "Perhaps lower in rev-vdW-DF2, r²SCAN+rVV10, optB88-vdW and RPBE. At 175 °C in RPBE the deposit rises in step with the precursor's dose, though the precursor alone deposits almost nothing. That run has only the shared steps, and may crowd the precursor's own O, N or Si differently, so either result may be false. In the model all sites are alike, and each fragment and top has the best place that was found, so on this face every site can act as the step's edge, and the terraces have no paths of their own. As the precursor lands, a ligand already lets go of much of its hold on the metal, so its binding includes that, and its first barriers aren't those of the whole molecule. Whether a search finds such a form is partly chance, and can make similar precursors' binding differ by over 2 eV. The precursor's carbon has no sink in the model's main runs, so any that stays shuts the face, and limits the growth by assumption. A lack of deposition by the precursor alone, or a window's upper end, is therefore no sign that it's stable. In the other limit, if its carbon can also become graphite with no barrier, which may be too easy, the precursor alone first goes on depositing at 625 °C in rev-vdW-DF2. Only bare C atoms and chains become graphite, so any other fragments can jam the face, and delay that by over 100 K.", "rev-vdW-DF2": 323.0, "r²SCAN+rVV10": 323.0, "optB88-vdW": 323.0, "RPBE": 323.0}], "agreement": {"margin": 25.0, "all methods but RPBE": {"on_each_member's_sign": {"agree": 3, "disagree": 0}, "on_each_pair's_order": {"agree": 0, "disagree": 0, "too_close_to_tell": 3}}, "all methods": {"on_each_member's_sign": {"agree": 3, "disagree": 0}, "on_each_pair's_order": {"agree": 0, "disagree": 0, "too_close_to_tell": 3}}, "r²SCAN+rVV10 against rev-vdW-DF2": {"on_each_member's_sign": {"agree": 3, "disagree": 0}, "on_each_pair's_order": {"agree": 0, "disagree": 0, "too_close_to_tell": 3}, "mean_difference": 0.0, "mean_absolute_difference_as_percent_of_the_mean_size": 0.0, "mean_absolute_difference_in_changes_between_members_as_percent_of_their_mean_size": null}, "optB88-vdW against rev-vdW-DF2": {"on_each_member's_sign": {"agree": 3, "disagree": 0}, "on_each_pair's_order": {"agree": 0, "disagree": 0, "too_close_to_tell": 3}, "mean_difference": 0.0, "mean_absolute_difference_as_percent_of_the_mean_size": 0.0, "mean_absolute_difference_in_changes_between_members_as_percent_of_their_mean_size": null}, "RPBE against rev-vdW-DF2": {"on_each_member's_sign": {"agree": 3, "disagree": 0}, "on_each_pair's_order": {"agree": 0, "disagree": 0, "too_close_to_tell": 3}, "mean_difference": 0.0, "mean_absolute_difference_as_percent_of_the_mean_size": 0.0, "mean_absolute_difference_in_changes_between_members_as_percent_of_their_mean_size": null}}}, {"quantity": "the lowest temperature at which the precursor by itself goes on depositing if its carbon can also become graphite with no barrier, in K", "methods_and_checks": ["Our own mean-field simulations of thermal ALD on one face of the film, every 25 °C from 50 to 650 °C, with rate constants from plane-wave DFT: rev-vdW-DF2's structures and vibrations, and each functional's single points. Doses are 10 Pa of the precursor for 2 s and 100 Pa of each co-reactant for 10 s. optB88-vdW is close kin to rev-vdW-DF2, and RPBE has no dispersion, which can give a molecule a false barrier to landing. The model has only the film's own surface and buries free carbon only where a quantity says so, so it can miss the decomposition that ends a real window. It assumes that by-products never return, so that an uphill cycle can run, that a dose of Si or B limits itself, and that just one layer of a compound film can react in a cycle, and mixes freely. It also assumes that H and a co-reactant's own species don't crowd the precursor's, though in DFT's layers they do. Many windows rest on that, so a note gives rev-vdW-DF2's value with shared crowding where it differs. Each cycle has its own list of steps, whose choice can change a carbon-bearing precursor's growth hundreds of times, and decide whether there is any. A full layer can jam, since a step's products need their whole size in it, which can give a false lack of growth. Growth can be very sensitive to those sizes: making one residue 7% smaller cut one cycle's a hundredfold, and giving fragments that differ only in H their own sizes, in place of one, moved some onsets by over 200 K, in several functionals alike. Growth counts as the film's where it's near its composition, the precursor doesn't go on depositing with its residues, and no one foreign solid stays favoured, with over one atom a nm² of its foreign elements on the face, through all the doses (in unlimited growth, the precursor's) of the last cycle, or of most of the last ones where they swing. One usually is after some dose, so a real film may be impure. Growth doesn't count as self-limited where a longer dose of the precursor, or of a co-reactant with Al or Zn, was found to raise the deposit steeply, to several layers. All four functionals put every checked deposition from a halide, a carbonyl or RuO4 too far uphill, by about half of its enthalpy's mean size, so a lack of growth, or etching, may be false even where they agree. This model missed our pass mark against published processes (70% of each outcome right, and temperatures within 50 K, better than guessing their median and 75% in order). So did an earlier version, whose cases guided its changes. It ran at its own doses, on flat faces, and is fitted to no case, but wasn't built blind to any. Growth counted, self-limited or not, at any temperature that the paper tried, unless one foreign solid stayed favoured. The figures are rev-vdW-DF2's. Its new cases are too few for a pass. Of 6 processes that grew the metal, it grew it in 3, but all of those are just old cases with one more dose. In 6 that grew an oxide or a nitride, it grew no metal, but nothing else either. For 7 precursors, its temperatures of decomposition were a mean 219 K from the published ones (42% of the absolute temperature; +162 K with its sign), or 120 K (23%; +40 K) if their carbon can become graphite, against 85 K for guessing their median. Many of the published ones are only upper bounds, and one is disputed. On the old cases, which are no test of the changes, it grew the metal in 19 of the 24 that did (RPBE in 4, and rev-vdW-DF2 in 2 if every adsorbate crowds every other), and wrongly in 3 of the 11 that didn't. It was off by 78 K (16%; +58 K) in 18 lowest reported temperatures of growth, against 47 K for guessing, and by 267 K (50%; +255 K) in 8 of decomposition, or 126 K (24%; +37 K) with graphite, against 86 K. Temperatures outside 50 to 650 °C count as those ends, and without graphite 9 of the 15 precursors didn't decompose below 650 °C. Most of the processes that grew the metal burn the ligands of Ru, Rh or Ir, and none confirms the model's growth from a chloride, or of a silicide or an aluminide. The model also missed our pass mark on published processes for Co, Cu, Ni, Pt, W and four nitrides, with no silicide or aluminide among them. They were listed beforehand, but the model was then changed after runs on closely related cycles, and a few weren't calculated. In rev-vdW-DF2 it grew the metal in 13 of 15 that did (7 if every adsorbate crowds every other, and 4 in RPBE), though two of those were only a Cu precursor's own decomposition. The count stayed at 13 until more of nitrogen's steps were added, which made it 14, but that came after these results had been seen, so the gain is no test. It grew the metal in just 2 of 12 more that had been set aside as poorer tests. It grew a conducting nitride in 2 of 10 that did, and only from 450 °C. Of 28 that gave an oxide, another nitride or nothing, it wrongly grew the conductor in 11 (4 with that crowding), and nothing in 14. With O₂ or O₃ as the only co-reactant, all 12 processes of Co, Cu, Ni and W really gave oxides, but it gave the metal in 7. It was off by a mean 122 K (23% of the absolute temperature; +89 K with its sign) in 11 lowest reported temperatures of growth, most of all on the nitrides, against 79 K for guessing their median. In 11 temperatures of decomposition, many only bounds and none on Cu or Ni, it was off by 264 K (51%; +264 K), or 135 K (26%; +84 K) with graphite, against 66 K. Those figures count as 650 °C the 2 that didn't grow below that, and the 7 that didn't decompose (1 with graphite)."], "members": [{"member": "Ru(0001)", "note": "As the precursor lands, a ligand already lets go of much of its hold on the metal, so its binding includes that, and its first barriers aren't those of the whole molecule. Whether a search finds such a form is partly chance, and can make similar precursors' binding differ by over 2 eV. The precursor's carbon has no sink in the model's main runs, so any that stays shuts the face, and limits the growth by assumption. A lack of deposition by the precursor alone, or a window's upper end, is therefore no sign that it's stable. In the other limit, if its carbon can also become graphite with no barrier, which may be too easy, the precursor alone first goes on depositing at 200 °C in rev-vdW-DF2. Only bare C atoms and chains become graphite, so any other fragments can jam the face, and delay that by over 100 K.", "rev-vdW-DF2": 473.0, "r²SCAN+rVV10": 498.0, "optB88-vdW": 523.0, "RPBE": 448.0}, {"member": "Ru(10-11)", "note": "With shared crowding, 623 K. As the precursor lands, a ligand already lets go of much of its hold on the metal, so its binding includes that, and its first barriers aren't those of the whole molecule. Whether a search finds such a form is partly chance, and can make similar precursors' binding differ by over 2 eV. The precursor's carbon has no sink in the model's main runs, so any that stays shuts the face, and limits the growth by assumption. A lack of deposition by the precursor alone, or a window's upper end, is therefore no sign that it's stable. In the other limit, if its carbon can also become graphite with no barrier, which may be too easy, the precursor alone first goes on depositing at 400 °C in rev-vdW-DF2. Only bare C atoms and chains become graphite, so any other fragments can jam the face, and delay that by over 100 K.", "rev-vdW-DF2": 673.0, "r²SCAN+rVV10": 723.0, "optB88-vdW": 598.0, "RPBE": 498.0}, {"member": "Ru(10-15)", "note": "No temperature can be given in r²SCAN+rVV10. With shared crowding, 423 K. At 175 °C in RPBE the deposit rises in step with the precursor's dose, though the precursor alone deposits almost nothing. That run has only the shared steps, and may crowd the precursor's own O, N or Si differently, so either result may be false. In the model all sites are alike, and each fragment and top has the best place that was found, so on this face every site can act as the step's edge, and the terraces have no paths of their own. As the precursor lands, a ligand already lets go of much of its hold on the metal, so its binding includes that, and its first barriers aren't those of the whole molecule. Whether a search finds such a form is partly chance, and can make similar precursors' binding differ by over 2 eV. The precursor's carbon has no sink in the model's main runs, so any that stays shuts the face, and limits the growth by assumption. A lack of deposition by the precursor alone, or a window's upper end, is therefore no sign that it's stable. In the other limit, if its carbon can also become graphite with no barrier, which may be too easy, the precursor alone first goes on depositing at 625 °C in rev-vdW-DF2. Only bare C atoms and chains become graphite, so any other fragments can jam the face, and delay that by over 100 K.", "rev-vdW-DF2": 898.0, "optB88-vdW": 473.0, "RPBE": 473.0}], "agreement": {"margin": 25.0, "all methods but RPBE": {"on_each_member's_sign": {"agree": 3, "disagree": 0}, "on_each_pair's_order": {"agree": 1, "disagree": 2}}, "all methods": {"on_each_member's_sign": {"agree": 3, "disagree": 0}, "on_each_pair's_order": {"agree": 1, "disagree": 2}}, "optB88-vdW against rev-vdW-DF2": {"on_each_member's_sign": {"agree": 3, "disagree": 0}, "on_each_pair's_order": {"agree": 1, "disagree": 2}, "mean_difference": -150.0, "mean_absolute_difference_as_percent_of_the_mean_size": 26.9, "mean_absolute_difference_in_changes_between_members_as_percent_of_their_mean_size": 111.8}, "r²SCAN+rVV10 against rev-vdW-DF2": {"on_each_member's_sign": {"agree": 2, "disagree": 0}, "on_each_pair's_order": {"agree": 1, "disagree": 0}, "mean_difference": 37.5, "mean_absolute_difference_as_percent_of_the_mean_size": 6.5, "mean_absolute_difference_in_changes_between_members_as_percent_of_their_mean_size": 12.5}, "RPBE against rev-vdW-DF2": {"on_each_member's_sign": {"agree": 3, "disagree": 0}, "on_each_pair's_order": {"agree": 1, "disagree": 0, "too_close_to_tell": 2}, "mean_difference": -208.0, "mean_absolute_difference_as_percent_of_the_mean_size": 30.6, "mean_absolute_difference_in_changes_between_members_as_percent_of_their_mean_size": 94.1}}}, {"quantity": "the width of the film's window of self-limited growth up to 400 °C, in K (25 for each temperature in it)", "methods_and_checks": ["Our own mean-field simulations of thermal ALD on one face of the film, every 25 °C from 50 to 650 °C, with rate constants from plane-wave DFT: rev-vdW-DF2's structures and vibrations, and each functional's single points. Doses are 10 Pa of the precursor for 2 s and 100 Pa of each co-reactant for 10 s. optB88-vdW is close kin to rev-vdW-DF2, and RPBE has no dispersion, which can give a molecule a false barrier to landing. The model has only the film's own surface and buries free carbon only where a quantity says so, so it can miss the decomposition that ends a real window. It assumes that by-products never return, so that an uphill cycle can run, that a dose of Si or B limits itself, and that just one layer of a compound film can react in a cycle, and mixes freely. It also assumes that H and a co-reactant's own species don't crowd the precursor's, though in DFT's layers they do. Many windows rest on that, so a note gives rev-vdW-DF2's value with shared crowding where it differs. Each cycle has its own list of steps, whose choice can change a carbon-bearing precursor's growth hundreds of times, and decide whether there is any. A full layer can jam, since a step's products need their whole size in it, which can give a false lack of growth. Growth can be very sensitive to those sizes: making one residue 7% smaller cut one cycle's a hundredfold, and giving fragments that differ only in H their own sizes, in place of one, moved some onsets by over 200 K, in several functionals alike. Growth counts as the film's where it's near its composition, the precursor doesn't go on depositing with its residues, and no one foreign solid stays favoured, with over one atom a nm² of its foreign elements on the face, through all the doses (in unlimited growth, the precursor's) of the last cycle, or of most of the last ones where they swing. One usually is after some dose, so a real film may be impure. Growth doesn't count as self-limited where a longer dose of the precursor, or of a co-reactant with Al or Zn, was found to raise the deposit steeply, to several layers. All four functionals put every checked deposition from a halide, a carbonyl or RuO4 too far uphill, by about half of its enthalpy's mean size, so a lack of growth, or etching, may be false even where they agree. This model missed our pass mark against published processes (70% of each outcome right, and temperatures within 50 K, better than guessing their median and 75% in order). So did an earlier version, whose cases guided its changes. It ran at its own doses, on flat faces, and is fitted to no case, but wasn't built blind to any. Growth counted, self-limited or not, at any temperature that the paper tried, unless one foreign solid stayed favoured. The figures are rev-vdW-DF2's. Its new cases are too few for a pass. Of 6 processes that grew the metal, it grew it in 3, but all of those are just old cases with one more dose. In 6 that grew an oxide or a nitride, it grew no metal, but nothing else either. For 7 precursors, its temperatures of decomposition were a mean 219 K from the published ones (42% of the absolute temperature; +162 K with its sign), or 120 K (23%; +40 K) if their carbon can become graphite, against 85 K for guessing their median. Many of the published ones are only upper bounds, and one is disputed. On the old cases, which are no test of the changes, it grew the metal in 19 of the 24 that did (RPBE in 4, and rev-vdW-DF2 in 2 if every adsorbate crowds every other), and wrongly in 3 of the 11 that didn't. It was off by 78 K (16%; +58 K) in 18 lowest reported temperatures of growth, against 47 K for guessing, and by 267 K (50%; +255 K) in 8 of decomposition, or 126 K (24%; +37 K) with graphite, against 86 K. Temperatures outside 50 to 650 °C count as those ends, and without graphite 9 of the 15 precursors didn't decompose below 650 °C. Most of the processes that grew the metal burn the ligands of Ru, Rh or Ir, and none confirms the model's growth from a chloride, or of a silicide or an aluminide. The model also missed our pass mark on published processes for Co, Cu, Ni, Pt, W and four nitrides, with no silicide or aluminide among them. They were listed beforehand, but the model was then changed after runs on closely related cycles, and a few weren't calculated. In rev-vdW-DF2 it grew the metal in 13 of 15 that did (7 if every adsorbate crowds every other, and 4 in RPBE), though two of those were only a Cu precursor's own decomposition. The count stayed at 13 until more of nitrogen's steps were added, which made it 14, but that came after these results had been seen, so the gain is no test. It grew the metal in just 2 of 12 more that had been set aside as poorer tests. It grew a conducting nitride in 2 of 10 that did, and only from 450 °C. Of 28 that gave an oxide, another nitride or nothing, it wrongly grew the conductor in 11 (4 with that crowding), and nothing in 14. With O₂ or O₃ as the only co-reactant, all 12 processes of Co, Cu, Ni and W really gave oxides, but it gave the metal in 7. It was off by a mean 122 K (23% of the absolute temperature; +89 K with its sign) in 11 lowest reported temperatures of growth, most of all on the nitrides, against 79 K for guessing their median. In 11 temperatures of decomposition, many only bounds and none on Cu or Ni, it was off by 264 K (51%; +264 K), or 135 K (26%; +84 K) with graphite, against 66 K. Those figures count as 650 °C the 2 that didn't grow below that, and the 7 that didn't decompose (1 with graphite)."], "members": [{"member": "Ru(0001)", "note": "With shared crowding, 0 K. The precursor's own deposition leaves 50 K of rev-vdW-DF2's window if its carbon can also become graphite with no barrier. At 300 °C rev-vdW-DF2 favours solid C after Ru(CH2CHCHCH2)(PhEt), by 1.11 eV an atom; and RuO2 after O3, by 0.80 eV an atom. The model keeps such atoms on top, for another dose to remove, so a real film may be less pure, or that solid. As the precursor lands, a ligand already lets go of much of its hold on the metal, so its binding includes that, and its first barriers aren't those of the whole molecule. Whether a search finds such a form is partly chance, and can make similar precursors' binding differ by over 2 eV. The precursor's carbon has no sink in the model's main runs, so any that stays shuts the face, and limits the growth by assumption. A lack of deposition by the precursor alone, or a window's upper end, is therefore no sign that it's stable. In the other limit, if its carbon can also become graphite with no barrier, which may be too easy, the precursor alone first goes on depositing at 200 °C in rev-vdW-DF2. Only bare C atoms and chains become graphite, so any other fragments can jam the face, and delay that by over 100 K. Up to 400 °C the film is etched as RuO4 in only some functionals (375 to 400 °C in RPBE), so that may be their error.", "rev-vdW-DF2": 250.0, "r²SCAN+rVV10": 225.0, "optB88-vdW": 250.0, "RPBE": 175.0}, {"member": "Ru(10-11)", "note": "With shared crowding, 175 K. The precursor's own deposition leaves 275 K of rev-vdW-DF2's window if its carbon can also become graphite with no barrier. At 275 °C rev-vdW-DF2 favours solid C after Ru(CH2CHCHCH2)(PhEt), by 0.58 eV an atom; and RuO2 after O3, by 0.73 eV an atom. The model keeps such atoms on top, for another dose to remove, so a real film may be less pure, or that solid. As the precursor lands, a ligand already lets go of much of its hold on the metal, so its binding includes that, and its first barriers aren't those of the whole molecule. Whether a search finds such a form is partly chance, and can make similar precursors' binding differ by over 2 eV. The precursor's carbon has no sink in the model's main runs, so any that stays shuts the face, and limits the growth by assumption. A lack of deposition by the precursor alone, or a window's upper end, is therefore no sign that it's stable. In the other limit, if its carbon can also become graphite with no barrier, which may be too easy, the precursor alone first goes on depositing at 400 °C in rev-vdW-DF2. Only bare C atoms and chains become graphite, so any other fragments can jam the face, and delay that by over 100 K. RuO3 leaves as fast as its vapour pressure in the model allows at 650 °C in r²SCAN+rVV10. That rate is an upper bound, and the pressure can be several powers of ten off, so any etching, onset or end of growth there is unsure. At 50 to 75 °C in rev-vdW-DF2; 75 and 125 to 175 °C in RPBE the cycles don't settle, but swing, and their mean is given. Such swings need the model's uniform layer, and may not be real. Near or below the simulated amounts of O*, DFT's layers rebuild the face or react, so their saturation is unsure, and a real face may go on reacting.", "rev-vdW-DF2": 300.0, "r²SCAN+rVV10": 300.0, "optB88-vdW": 375.0}, {"member": "Ru(10-15)", "note": "With shared crowding, 175 K. At 275 °C rev-vdW-DF2 favours solid C after Ru(CH2CHCHCH2)(PhEt), by 0.83 eV an atom; and RuO2 after O3, by 0.70 eV an atom. The model keeps such atoms on top, for another dose to remove, so a real film may be less pure, or that solid. At 175 °C in RPBE the deposit rises in step with the precursor's dose, though the precursor alone deposits almost nothing. That run has only the shared steps, and may crowd the precursor's own O, N or Si differently, so either result may be false. In the model all sites are alike, and each fragment and top has the best place that was found, so on this face every site can act as the step's edge, and the terraces have no paths of their own. As the precursor lands, a ligand already lets go of much of its hold on the metal, so its binding includes that, and its first barriers aren't those of the whole molecule. Whether a search finds such a form is partly chance, and can make similar precursors' binding differ by over 2 eV. The precursor's carbon has no sink in the model's main runs, so any that stays shuts the face, and limits the growth by assumption. A lack of deposition by the precursor alone, or a window's upper end, is therefore no sign that it's stable. In the other limit, if its carbon can also become graphite with no barrier, which may be too easy, the precursor alone first goes on depositing at 625 °C in rev-vdW-DF2. Only bare C atoms and chains become graphite, so any other fragments can jam the face, and delay that by over 100 K. RuO2 or RuO3 leaves as fast as its vapour pressure in the model allows at 550 to 650 °C in rev-vdW-DF2; 600 to 650 °C in r²SCAN+rVV10; 525 to 650 °C in optB88-vdW; 400 to 600 °C in RPBE. That rate is an upper bound, and the pressure can be several powers of ten off, so any etching, onset or end of growth there is unsure. Growth counts as self-limited at 100 to 175 °C in optB88-vdW, but may not be saturated, since at up to 100 K less the deposit rises steeply with a longer dose. Up to 400 °C the film is etched as RuO4 in only some functionals (300 to 400 °C in RPBE), so that may be their error.", "rev-vdW-DF2": 275.0, "r²SCAN+rVV10": 250.0, "optB88-vdW": 325.0, "RPBE": 0.0}]}]}